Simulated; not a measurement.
{"material": "Cmcm ZrSi₂(001) on P-3m1 ZrS₂(0001)", "family": "metals on semiconductors and insulators", "design": {"substrate": "ZrS2", "film": "ZrSi2", "fit": 1}, "method": "One abrupt interface between two stoichiometric slabs in vacuum, at 0 K, with the film strained to the substrate. Indices are on the axes of each space group's standard setting. Each crystal was relaxed beforehand in r²SCAN+rVV10 in VASP. The learned potential PET-MAD ranked its faces and endings, and with D3 chose the arrangement, and but for magnetic metals and some other magnets set the film's thinning and inner displacements and each slab's far face, which DFT holds as they are. r²SCAN+rVV10 in our DFT code (PAW, 480 eV, dipole correction) relaxed up to 6 Å on each side of the interface, and the same atoms of each slab alone, for up to three pairs of endings. The values are those of the pair with the highest work of separation less the cost of its two cuts, which is the potential's less what the bare slabs gain in DFT. Band edges are those of the unstrained bulk crystals in HSE06, plus any spin–orbit shift from r²SCAN in VASP, lined up by the atoms' potentials in each slab's middle, and followed to the interface along any field there.", "check_against_measurements": {"summary": "The barriers were compared with published measurements on 249 pairs, whatever face was measured and with a pair's two barriers related by its measured gap, and were 0.45 eV off for electrons and 0.53 for holes (root mean square), with the largest misses on wide gaps. Their differences between two substrates under one metal beat predicting none, though for electrons only narrowly without the gaps of over 5 eV, but those between two metals on one substrate didn't: they were 0.44 eV off against 0.38, though 70% of those measured at 0.2 eV or more had the right sign. The works were compared with those of 62 pairs, mostly from liquid drops on ceramics or glass and then raised by 28% (the median by which the solid metals' calculated surface energies exceed their liquids' measured surface tensions), and were 0.76 J/m² too high on average, most of all on nitrides, SiC and diamond, and their differences were worse than predicting none (1.04 against 0.54 J/m²). The dipole is unchecked. Where two metals' barriers were calculated to differ by 0.65 eV or more, the measured difference was typically a third of that, so a ranking of metals is the calculation's, and may not hold in real contacts. The 25 electron barriers that were calculated at 0.6 eV or less, with 1.5 eV or more for holes, were 0.5 eV too low on average. About a fifth of the library was added after this comparison: most of its magnets, ordered alloys and semimetals, every crystal of over 24 atoms, and those with Pr, Nd or a noble gas. Eleven electron barriers with those metals, seven of them Cr's, were then 0.77 eV off, or 0.43 without Cr on BN, which was 2.2 eV too low. Three more were stopped unfinished.", "properties": {"electron barrier": {"bar": "missed, with an error in a change of substrate of 0.63 eV, against a bar of 0.40 and 1.31 for predicting no change", "least_change_taken_as_resolved": "0.65 eV"}, "hole barrier": {"bar": "missed, with an error in a change of substrate of 0.80 eV, against a bar of 0.40 and 1.71 for predicting no change", "least_change_taken_as_resolved": "0.8 eV"}}, "failed": {"a barrier's change between two metals on one substrate": "an error of 0.44 eV, against a bar of 0.40 and 0.38 for predicting no change", "work of separation": "an error in a change of 1.04 J/m², against a bar of 0.45 and 0.54 for predicting no change"}}, "known_limit": "Against measurements of liquid metals on crystals with a gap, this method's works of separation did worse than predicting no change. They are those of ideal, clean faces, and can be many times the measured ones, above all on diamond, SiC and nitrides.", "warnings": ["Nothing tests how far the two crystals would react in time, or whether this interface could be grown. Other faces, endings or oxygen contents can give very different values."], "caution": "Some of these results are doubtful; see the notes after them.", "substrate": {"formula": "ZrS2", "space_group": "P-3m1", "lattice_lengths_A": [3.678, 3.678, 5.856], "face": "(0001)", "cells_in_the_ending": 1, "outer_planes_before_relaxing": "S, Zr at 1.4 Å, S at 2.9 Å", "on_the_relaxed_bare_face": "each element's outermost atom lies at a depth of 0.0 Å for S and 1.4 Å for Zr", "hse06_gap_eV": 1.67, "r2scan_rvv10_gap_without_spin_orbit_coupling_eV": 1.17, "spin_orbit_coupling_included": true, "bare_ionisation_energy_eV": 6.84, "bare_electron_affinity_eV": 5.17}, "film": {"formula": "ZrSi2", "space_group": "Cmcm", "lattice_lengths_A": [3.682, 14.811, 3.664], "face": "(001)", "cells_in_the_ending": 1, "outer_planes_before_relaxing": "ZrSi₂, ZrSi₂ at 1.8 Å", "on_the_relaxed_bare_face": "each element's outermost atom lies at a depth of 0.0 Å for Si and 0.2 Å for Zr", "note": "The lattice lengths are the unstrained crystal's, and the bare levels the strained film's.", "bare_work_function_eV": 4.43}, "fit": "3 cells of ZrSi₂(001) on 7 of ZrS₂(0001), with [100] along [11-20], in 82.0 Å² and 147 atoms; the film is strained by +0.4% and −0.1% in the plane and +0.1% along its normal", "values": {"electron_barrier_eV": 0.22, "hole_barrier_eV": 1.46, "work_of_separation_J_per_m2": 0.68, "shortest_distance_across_A": 2.38, "interface_dipole_eV": -0.96}, "standard_errors": {"electron_barrier_eV": 0.2, "hole_barrier_eV": 0.2, "interface_dipole_eV": 0.2}, "definitions": {"electron_barrier_eV": "The substrate's conduction edge less the Fermi level.", "hole_barrier_eV": "The Fermi level less the substrate's valence edge.", "work_of_separation_J_per_m2": "The energy to part the interface into two relaxed slabs, with the film still strained.", "shortest_distance_across_A": "The shortest distance between an atom of the substrate and one of the film.", "interface_dipole_eV": "How far joining raises the film's levels against the substrate's, from where a common vacuum level puts them.", "standard_errors": "Rough allowances for tied endings, a field in a slab, charge in r²SCAN's bands or a semimetal's gap on the k-mesh. They aren't statistical, and leave out the method's own error."}, "search": ["the learned potential PET-MAD, with D3's dispersion, relaxed 32 placings, and has a work of separation of 0.93 J/m² for this one", "ZrS₂ ends, before relaxing and in one cell of its face, in S, Zr at 1.4 Å, S at 2.9 Å", "ZrSi₂ ends, before relaxing and in one cell of its face, in ZrSi₂, ZrSi₂ at 1.8 Å"], "other_endings": [], "bonding": "shortest distance across 2.38 Å (Si–S, the film's atom first); contacts within 1.17 times their covalent radii and 0.7 Å of both atoms' shortest: Si–S 1.2 per nm² at 2.38 Å, Zr–S 4.9 per nm² at 2.62–2.76 Å, Si–Zr 1.2 per nm² at 2.82 Å", "structure": {"cell_A": [[3.678, 0.0, 0.0], [-1.839, 22.296, 0.0], [0.0, 0.0, 48.0]], "symbols": "S Zr S S Zr S S Zr S S Zr S S Zr S S Zr S S Zr S S Zr S S Zr S S Zr S S Zr S S Zr S S Zr S S Zr S S Zr S S Zr S S Zr S S Zr S S Zr S S Zr S S Zr S S Zr S S Zr S S Zr S S Zr S S Zr S S Zr S S Zr S Zr Si Si Zr Si Si Zr Si Si Zr Si Si Zr Si Si Zr Si Si Zr Si Si Zr Si Si Zr Si Si Zr Si Si Zr Si Si Zr Si Si Zr Si Si Zr Si Si Zr Si Si Zr Si Si Zr Si Si Zr Si Si Zr Si Si Zr Si Si Zr Si Si", "substrate_atoms": 84, "positions_from_the_learned_potential_A": [[1.84, 1.05, 7.01], [1.84, 22.28, 8.45], [-0.0, 2.12, 9.88], [1.84, 1.06, 12.8], [0.0, 0.0, 14.24], [0.0, 2.12, 15.68], [1.84, 1.06, 18.66], [0.0, 0.0, 20.1], [0.0, 2.12, 21.54], [1.84, 1.05, 24.6], [-0.0, 0.16, 26.1], [-0.0, 2.38, 27.46], [-0.0, 4.24, 7.01], [1.84, 3.17, 8.45], [1.84, 5.3, 9.88], [0.0, 4.25, 12.8], [1.84, 3.19, 14.24], [1.84, 5.31, 15.68], [0.0, 4.25, 18.66], [1.84, 3.19, 20.1], [1.84, 5.31, 21.54], [-0.0, 4.28, 24.42], [1.84, 3.3, 25.89], [1.84, 5.5, 27.29], [1.84, 7.42, 7.01], [-0.0, 6.36, 8.45], [-0.0, 8.49, 9.88], [1.84, 7.43, 12.8], [0.0, 6.37, 14.24], [0.0, 8.49, 15.68], [1.84, 7.43, 18.66], [0.0, 6.37, 20.1], [0.0, 8.49, 21.54], [1.84, 7.44, 24.26], [-0.0, 6.48, 25.71], [-0.0, 8.57, 27.22], [-0.0, 10.61, 7.01], [1.84, 9.54, 8.45], [1.84, 11.67, 9.88], [0.0, 10.62, 12.8], [1.84, 9.56, 14.24], [1.84, 11.68, 15.68], [0.0, 10.62, 18.66], [1.84, 9.56, 20.1], [1.84, 11.68, 21.54], [0.0, 10.6, 24.26], [1.84, 9.54, 25.68], [1.84, 11.58, 27.23], [1.84, 13.79, 7.01], [-0.0, 12.73, 8.45], [-0.0, 14.86, 9.88], [1.84, 13.8, 12.8], [0.0, 12.74, 14.24], [0.0, 14.86, 15.68], [1.84, 13.8, 18.66], [0.0, 12.74, 20.1], [0.0, 14.86, 21.54], [1.84, 13.81, 24.38], [0.0, 12.64, 25.72], [-0.0, 14.63, 27.35], [-0.0, 16.98, 7.01], [1.84, 15.91, 8.45], [1.84, 18.05, 9.88], [0.0, 16.99, 12.8], [1.84, 15.93, 14.24], [1.84, 18.05, 15.68], [0.0, 16.99, 18.66], [1.84, 15.93, 20.1], [1.84, 18.05, 21.54], [-0.0, 17.25, 24.94], [1.84, 15.86, 25.86], [1.84, 17.43, 27.91], [1.84, 20.17, 7.01], [-0.0, 19.1, 8.45], [-0.0, 21.23, 9.88], [1.84, 20.17, 12.8], [0.0, 19.11, 14.24], [0.0, 21.23, 15.68], [1.84, 20.17, 18.66], [0.0, 19.11, 20.1], [0.0, 21.23, 21.54], [1.84, 20.02, 25.44], [-0.0, 19.17, 27.07], [-0.0, 21.68, 27.79], [1.84, 6.7, 40.74], [1.84, 12.06, 40.99], [0.0, 8.77, 40.68], [-0.0, 11.03, 39.07], [-0.0, 5.87, 38.99], [1.84, 8.86, 39.03], [1.84, 6.72, 37.16], [1.84, 11.77, 37.18], [-0.0, 8.87, 37.14], [-0.0, 11.01, 35.34], [-0.0, 5.92, 35.34], [1.84, 8.86, 35.34], [1.84, 6.72, 33.53], [1.84, 11.78, 33.46], [0.0, 8.87, 33.49], [-0.0, 11.01, 31.5], [0.0, 5.92, 31.7], [1.84, 8.8, 31.59], [1.84, 6.52, 29.82], [1.84, 12.06, 29.58], [0.0, 8.68, 29.92], [-0.0, 14.13, 40.74], [-0.0, 19.49, 40.99], [1.84, 16.2, 40.68], [1.84, 18.46, 39.07], [1.84, 13.3, 38.99], [0.0, 16.29, 39.03], [-0.0, 14.16, 37.16], [-0.0, 19.2, 37.18], [1.84, 16.3, 37.14], [1.84, 18.44, 35.34], [1.84, 13.35, 35.34], [0.0, 16.29, 35.34], [-0.0, 14.15, 33.52], [-0.0, 19.25, 33.53], [1.84, 16.31, 33.53], [1.84, 18.51, 31.74], [1.84, 13.31, 31.68], [0.0, 16.37, 31.65], [0.0, 14.18, 29.92], [0.0, 19.3, 29.83], [1.84, 16.35, 29.97], [1.84, 21.56, 40.74], [-0.0, 4.63, 40.99], [1.84, 1.34, 40.68], [1.84, 3.59, 39.07], [-0.0, 20.73, 38.99], [0.0, 1.43, 39.03], [1.84, 21.59, 37.16], [-0.0, 4.34, 37.18], [1.84, 1.44, 37.14], [1.84, 3.58, 35.34], [-0.0, 20.78, 35.34], [0.0, 1.42, 35.34], [1.84, 21.57, 33.53], [-0.0, 4.37, 33.53], [1.84, 1.41, 33.56], [1.84, 3.59, 31.7], [-0.0, 20.81, 31.65], [0.0, 1.39, 31.7], [1.84, 21.59, 29.79], [0.0, 4.46, 29.83], [1.84, 1.45, 30.1]], "relaxed_positions_A": [[1.84, 1.05, 7.01], [1.84, 22.28, 8.45], [-0.0, 2.12, 9.88], [1.84, 1.06, 12.8], [0.0, 0.0, 14.24], [0.0, 2.12, 15.68], [1.84, 1.06, 18.66], [0.0, 0.0, 20.1], [0.0, 2.12, 21.54], [1.84, 1.02, 24.66], [-0.0, 0.12, 26.18], [-0.0, 2.39, 27.47], [-0.0, 4.24, 7.01], [1.84, 3.17, 8.45], [1.84, 5.3, 9.88], [0.0, 4.25, 12.8], [1.84, 3.19, 14.24], [1.84, 5.31, 15.68], [0.0, 4.25, 18.66], [1.84, 3.19, 20.1], [1.84, 5.31, 21.54], [-0.0, 4.23, 24.42], [1.84, 3.29, 25.92], [1.84, 5.52, 27.3], [1.84, 7.42, 7.01], [-0.0, 6.36, 8.45], [-0.0, 8.49, 9.88], [1.84, 7.43, 12.8], [0.0, 6.37, 14.24], [0.0, 8.49, 15.68], [1.84, 7.43, 18.66], [0.0, 6.37, 20.1], [0.0, 8.49, 21.54], [1.84, 7.39, 24.24], [-0.0, 6.46, 25.69], [-0.0, 8.56, 27.15], [-0.0, 10.61, 7.01], [1.84, 9.54, 8.45], [1.84, 11.67, 9.88], [0.0, 10.62, 12.8], [1.84, 9.56, 14.24], [1.84, 11.68, 15.68], [0.0, 10.62, 18.66], [1.84, 9.56, 20.1], [1.84, 11.68, 21.54], [-0.0, 10.62, 24.23], [1.84, 9.51, 25.65], [1.84, 11.59, 27.18], [1.84, 13.79, 7.01], [-0.0, 12.73, 8.45], [-0.0, 14.86, 9.88], [1.84, 13.8, 12.8], [0.0, 12.74, 14.24], [0.0, 14.86, 15.68], [1.84, 13.8, 18.66], [0.0, 12.74, 20.1], [0.0, 14.86, 21.54], [1.84, 13.84, 24.39], [-0.0, 12.64, 25.7], [-0.0, 14.62, 27.38], [-0.0, 16.98, 7.01], [1.84, 15.91, 8.45], [1.84, 18.05, 9.88], [0.0, 16.99, 12.8], [1.84, 15.93, 14.24], [1.84, 18.05, 15.68], [0.0, 16.99, 18.66], [1.84, 15.93, 20.1], [1.84, 18.05, 21.54], [-0.0, 17.23, 24.93], [1.84, 15.89, 25.91], [1.84, 17.45, 27.9], [1.84, 20.17, 7.01], [-0.0, 19.1, 8.45], [-0.0, 21.23, 9.88], [1.84, 20.17, 12.8], [0.0, 19.11, 14.24], [0.0, 21.23, 15.68], [1.84, 20.17, 18.66], [0.0, 19.11, 20.1], [0.0, 21.23, 21.54], [1.84, 20.03, 25.43], [0.0, 19.12, 27.05], [-0.0, 21.6, 27.85], [1.84, 6.7, 40.84], [1.84, 12.07, 41.09], [0.0, 8.78, 40.77], [0.0, 11.03, 39.17], [0.0, 5.88, 39.09], [1.84, 8.86, 39.13], [1.84, 6.73, 37.25], [1.84, 11.78, 37.28], [-0.0, 8.88, 37.23], [-0.0, 11.01, 35.44], [0.0, 5.93, 35.44], [1.84, 8.86, 35.44], [1.84, 6.71, 33.62], [1.84, 11.81, 33.55], [0.0, 8.87, 33.57], [-0.0, 11.02, 31.6], [-0.0, 5.93, 31.76], [1.84, 8.81, 31.67], [1.84, 6.49, 29.89], [1.84, 12.07, 29.72], [0.0, 8.67, 30.03], [0.0, 14.14, 40.84], [-0.0, 19.5, 41.09], [1.84, 16.21, 40.77], [1.84, 18.47, 39.17], [1.84, 13.31, 39.09], [0.01, 16.3, 39.13], [0.0, 14.16, 37.25], [-0.0, 19.21, 37.28], [1.84, 16.31, 37.23], [1.84, 18.45, 35.44], [1.84, 13.36, 35.44], [0.0, 16.3, 35.44], [0.0, 14.15, 33.59], [-0.0, 19.3, 33.61], [1.84, 16.3, 33.61], [1.84, 18.5, 31.85], [1.84, 13.32, 31.76], [-0.0, 16.36, 31.73], [0.0, 14.19, 29.97], [-0.0, 19.18, 29.86], [1.84, 16.4, 30.05], [1.84, 21.57, 40.84], [-0.0, 4.63, 41.09], [1.84, 1.35, 40.77], [1.84, 3.6, 39.17], [0.0, 20.74, 39.09], [0.01, 1.43, 39.13], [1.84, 21.6, 37.25], [-0.0, 4.35, 37.28], [1.84, 1.44, 37.23], [1.84, 3.58, 35.44], [0.0, 20.79, 35.44], [0.0, 1.43, 35.44], [1.84, 21.57, 33.59], [-0.0, 4.42, 33.61], [1.84, 1.43, 33.63], [1.84, 3.63, 31.79], [0.0, 20.73, 31.68], [-0.0, 1.43, 31.77], [1.84, 21.66, 29.87], [-0.0, 4.45, 29.92], [1.84, 1.48, 30.15]], "largest_force_eV_per_A": 0.026}, "notes_on_the_results": {"warnings": ["The Fermi level has reached r²SCAN's own conduction band, whose carriers hold it back, so the barriers are less sure. The edges are read just behind the relaxed atoms."]}, "run_times": ["structure search with the learned potential PET-MAD and D3 (147 atoms): 184 s on 16 vCPUs (AMD EPYC).", "r²SCAN+rVV10 potentials and edges of a bulk crystal in our DFT code (3 atoms): 11 s on 16 vCPUs (Intel Xeon).", "HSE06 band edges of a bulk crystal in our DFT code (3 atoms): 8 s on 16 vCPUs (AMD EPYC).", "r²SCAN+rVV10 relaxation of a slab in our DFT code, 3 runs (63 to 147 atoms): 60 to 445 s each on 16 vCPUs (Intel Xeon).", "r²SCAN+rVV10 single point of a slab in our DFT code, 3 runs (63 to 147 atoms): 64 to 501 s each on 16 vCPUs (Intel Xeon)."]}